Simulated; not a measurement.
{"material": "P6₃/mmc Be(0001) on R-3c IrF₃(0001)", "family": "metals on semiconductors and insulators", "design": {"substrate": "IrF3", "film": "Be", "fit": 1}, "method": "One abrupt interface between two stoichiometric slabs in vacuum, at 0 K, with the film strained to the substrate. Indices are on the axes of each space group's standard setting. Each crystal was relaxed beforehand in r²SCAN+rVV10 in VASP. The learned potential PET-MAD ranked its faces and endings, and with D3 chose the arrangement, and but for magnetic metals and some other magnets set the film's thinning and inner displacements and each slab's far face, which DFT holds as they are. r²SCAN+rVV10 in our DFT code (PAW, 480 eV, dipole correction) relaxed up to 6 Å on each side of the interface, and the same atoms of each slab alone, for up to three pairs of endings. The values are those of the pair with the highest work of separation less the cost of its two cuts, which is the potential's less what the bare slabs gain in DFT. Band edges are those of the unstrained bulk crystals in HSE06, plus any spin–orbit shift from r²SCAN in VASP, lined up by the atoms' potentials in each slab's middle, and followed to the interface along any field there.", "check_against_measurements": {"summary": "The barriers were compared with published measurements on 249 pairs, whatever face was measured and with a pair's two barriers related by its measured gap, and were 0.45 eV off for electrons and 0.53 for holes (root mean square), with the largest misses on wide gaps. Their differences between two substrates under one metal beat predicting none, though for electrons only narrowly without the gaps of over 5 eV, but those between two metals on one substrate didn't: they were 0.44 eV off against 0.38, though 70% of those measured at 0.2 eV or more had the right sign. The works were compared with those of 62 pairs, mostly from liquid drops on ceramics or glass and then raised by 28% (the median by which the solid metals' calculated surface energies exceed their liquids' measured surface tensions), and were 0.76 J/m² too high on average, most of all on nitrides, SiC and diamond, and their differences were worse than predicting none (1.04 against 0.54 J/m²). The dipole is unchecked. Where two metals' barriers were calculated to differ by 0.65 eV or more, the measured difference was typically a third of that, so a ranking of metals is the calculation's, and may not hold in real contacts. The 25 electron barriers that were calculated at 0.6 eV or less, with 1.5 eV or more for holes, were 0.5 eV too low on average. About a fifth of the library was added after this comparison: most of its magnets, ordered alloys and semimetals, every crystal of over 24 atoms, and those with Pr, Nd or a noble gas. Eleven electron barriers with those metals, seven of them Cr's, were then 0.77 eV off, or 0.43 without Cr on BN, which was 2.2 eV too low. Three more were stopped unfinished.", "properties": {"electron barrier": {"bar": "missed, with an error in a change of substrate of 0.63 eV, against a bar of 0.40 and 1.31 for predicting no change", "least_change_taken_as_resolved": "0.65 eV"}, "hole barrier": {"bar": "missed, with an error in a change of substrate of 0.80 eV, against a bar of 0.40 and 1.71 for predicting no change", "least_change_taken_as_resolved": "0.8 eV"}}, "failed": {"a barrier's change between two metals on one substrate": "an error of 0.44 eV, against a bar of 0.40 and 0.38 for predicting no change", "work of separation": "an error in a change of 1.04 J/m², against a bar of 0.45 and 0.54 for predicting no change"}}, "known_limit": "Against measurements of liquid metals on crystals with a gap, this method's works of separation did worse than predicting no change. They are those of ideal, clean faces, and can be many times the measured ones, above all on diamond, SiC and nitrides. Our DFT code often warns that a k-mesh, which is shifted off Γ, lacks the crystal's symmetry. For 107 bulk crystals with that warning, the HSE06 gaps were within 0.1 eV of VASP's. Its effect on the slabs is untested.", "warnings": ["Nothing tests how far the two crystals would react in time, or whether this interface could be grown. Other faces, endings or oxygen contents can give very different values."], "caution": "Some of these results are doubtful; see the notes after them.", "substrate": {"formula": "IrF3", "space_group": "R-3c", "lattice_lengths_A": [4.888, 4.888, 13.604], "face": "(0001)", "cells_in_the_ending": 2, "outer_planes_before_relaxing": "F, Ir at 1.1 Å, F₅ at 2.3 Å", "on_the_relaxed_bare_face": "each element's outermost atom lies at a depth of 0.0 Å for F and 0.2 Å for Ir", "hse06_gap_eV": 3.23, "r2scan_rvv10_gap_without_spin_orbit_coupling_eV": 1.74, "spin_orbit_coupling_included": true, "bare_ionisation_energy_eV": 7.84, "bare_electron_affinity_eV": 4.61}, "film": {"formula": "Be", "space_group": "P6_3/mmc", "lattice_lengths_A": [2.261, 2.261, 3.574], "face": "(0001)", "cells_in_the_ending": 1, "outer_planes_before_relaxing": "Be, Be at 1.8 Å", "note": "The lattice lengths are the unstrained crystal's, and the bare levels the strained film's.", "bare_work_function_eV": 5.4}, "fit": "19 cells of Be(0001) on 4 of IrF₃(0001), with [8-1-70] along [2-1-10], in 82.8 Å² and 242 atoms; the film is strained by −0.8% and −0.8% in the plane and +0.1% along its normal", "values": {"electron_barrier_eV": 0.78, "hole_barrier_eV": 2.45, "work_of_separation_J_per_m2": 5.06, "shortest_distance_across_A": 1.49, "interface_dipole_eV": 0.01}, "standard_errors": {"work_of_separation_J_per_m2": 0.69, "electron_barrier_eV": 0.11, "hole_barrier_eV": 0.11, "interface_dipole_eV": 0.13}, "definitions": {"electron_barrier_eV": "The substrate's conduction edge less the Fermi level.", "hole_barrier_eV": "The Fermi level less the substrate's valence edge.", "work_of_separation_J_per_m2": "The energy to part the interface into two relaxed slabs, with the film still strained.", "shortest_distance_across_A": "The shortest distance between an atom of the substrate and one of the film.", "interface_dipole_eV": "How far joining raises the film's levels against the substrate's, from where a common vacuum level puts them.", "standard_errors": "Rough allowances for tied endings, a field in a slab, charge in r²SCAN's bands or a semimetal's gap on the k-mesh. They aren't statistical, and leave out the method's own error."}, "search": ["the learned potential PET-MAD, with D3's dispersion, relaxed 64 placings of 2 pairs of endings, and has a work of separation of 2.59 J/m² for this one", "IrF₃(0001) is made neutral by a partly filled outer plane, and ends, before relaxing and in 2 cells of its face, in F, Ir at 1.1 Å, F₅ at 2.3 Å", "Be ends, before relaxing and in one cell of its face, in Be, Be at 1.8 Å"], "other_endings": ["in the same DFT with IrF₃ ending in Ir, F₆ at 1.1 Å, Ir₂ at 2.3 Å, which ranks 1.41 J/m² behind: electron barrier 0.71 eV, hole barrier 2.52 eV, dipole +0.16 eV and work of separation 3.68 J/m², with a bare ionisation energy of 7.76 eV for IrF₃ and Be–F nearest across (its joined cell's furthest atom, of Be, moved 3.19 Å; less sure, for a field in a slab, states deep in a bare slab's gap, a rearranged joined cell, a rearranged bare slab and the start of a reaction or of mixing)", "another pair of endings ties with the first, in this ranking or in the potential's alone, so its values could have come first"], "bonding": "shortest distance across 1.49 Å (Be–F, the film's atom first); contacts within 1.17 times their covalent radii and 0.7 Å of both atoms' shortest: Be–F 16.9 per nm² at 1.49–1.63 Å, Be–Ir 19.3 per nm² at 2.12–2.55 Å", "structure": {"cell_A": [[4.888, 8.467, 0.0], [-9.776, 0.0, 0.0], [0.0, 0.0, 43.2]], "symbols": "F Ir F F F F F Ir Ir F F F F F F Ir Ir F F F F F F Ir Ir F F F F F F Ir Ir F F F F F F Ir Ir F F F F F F Ir Ir F F F F F F Ir Ir F F F F F Ir F F Ir F F F F F Ir Ir F F F F F F Ir Ir F F F F F F Ir Ir F F F F F F Ir Ir F F F F F F Ir Ir F F F F F F Ir Ir F F F F F F Ir Ir F F F F F Ir F Be Be Be Be Be Be Be Be Be Be Be Be Be Be Be Be Be Be Be Be Be Be Be Be Be Be Be Be Be Be Be Be Be Be Be Be Be Be Be Be Be Be Be Be Be Be Be Be Be Be Be Be Be Be Be Be Be Be Be Be Be Be Be Be Be Be Be Be Be Be Be Be Be Be Be Be Be Be Be Be Be Be Be Be Be Be Be Be Be Be Be Be Be Be Be Be Be Be Be Be Be Be Be Be Be Be Be Be Be Be Be Be Be Be", "substrate_atoms": 128, "positions_from_the_learned_potential_A": [[-3.9, 0.24, 7.42], [0.12, 2.09, 7.68], [-0.72, 3.9, 7.87], [-1.53, 0.98, 7.79], [-3.05, 3.01, 7.55], [-3.1, 5.57, 7.87], [-1.0, 6.98, 8.05], [-2.37, 4.22, 8.97], [4.64, 8.42, 8.98], [-1.68, 8.32, 10.34], [-1.6, 2.74, 10.17], [-4.15, 1.34, 10.28], [-4.05, 4.27, 10.1], [-4.11, 7.12, 10.12], [-1.68, 5.6, 10.25], [-2.46, 1.39, 11.37], [0.01, 5.65, 11.32], [-3.23, 2.87, 12.5], [-3.31, 0.0, 12.5], [-0.79, 1.37, 12.5], [-0.79, 7.1, 12.5], [-0.87, 4.23, 12.5], [-3.23, 5.6, 12.5], [-0.0, 2.82, 13.64], [-2.44, 7.06, 13.64], [-4.1, 7.01, 14.77], [-4.02, 1.41, 14.77], [-1.65, 0.04, 14.77], [-1.65, 2.78, 14.77], [-1.58, 5.64, 14.77], [-4.1, 4.28, 14.77], [-0.0, 0.0, 15.9], [-2.44, 4.23, 15.9], [-0.79, 1.45, 17.04], [-0.87, 7.06, 17.04], [-3.23, 8.42, 17.04], [-3.23, 5.69, 17.04], [-3.31, 2.82, 17.04], [-0.79, 4.19, 17.04], [-2.44, 1.41, 18.17], [-0.0, 5.64, 18.17], [-1.65, 5.62, 19.34], [3.27, 8.43, 19.3], [-4.09, 7.09, 19.32], [-4.08, 1.39, 19.31], [-4.02, 4.27, 19.35], [-1.65, 2.86, 19.31], [-2.46, 7.06, 20.5], [-0.01, 2.83, 20.46], [1.63, 8.46, 21.67], [-3.33, 5.73, 21.76], [-0.85, 7.0, 21.7], [-0.79, 4.32, 21.62], [-0.85, 1.32, 21.53], [-3.15, 2.88, 21.57], [-0.01, 8.44, 22.83], [-2.42, 4.29, 22.78], [-4.2, 7.07, 24.1], [-1.73, 5.58, 24.21], [-6.58, 0.02, 23.86], [-1.36, 2.84, 23.72], [-4.02, 1.37, 23.92], [-2.28, 1.19, 25.23], [-3.97, 4.18, 24.09], [-8.79, 0.24, 7.42], [-4.76, 2.09, 7.68], [-5.61, 3.9, 7.87], [-6.42, 0.98, 7.79], [-7.94, 3.01, 7.55], [1.79, 5.57, 7.87], [3.89, 6.98, 8.05], [-7.26, 4.22, 8.97], [-0.25, 8.42, 8.98], [3.21, 8.32, 10.34], [-6.49, 2.74, 10.17], [0.73, 1.34, 10.28], [0.84, 4.27, 10.1], [0.78, 7.12, 10.12], [3.21, 5.6, 10.25], [-7.35, 1.39, 11.37], [-4.88, 5.65, 11.32], [1.65, 2.87, 12.5], [-8.2, 0.0, 12.5], [-5.68, 1.37, 12.5], [4.1, 7.1, 12.5], [-5.75, 4.23, 12.5], [1.65, 5.6, 12.5], [-4.89, 2.82, 13.64], [2.44, 7.06, 13.64], [0.79, 7.01, 14.77], [-8.91, 1.41, 14.77], [-6.54, 0.04, 14.77], [-6.54, 2.78, 14.77], [-6.47, 5.64, 14.77], [0.79, 4.28, 14.77], [-4.89, 0.0, 15.9], [2.44, 4.23, 15.9], [-5.68, 1.45, 17.04], [4.02, 7.06, 17.04], [1.65, 8.42, 17.04], [1.65, 5.69, 17.04], [1.58, 2.82, 17.04], [-5.68, 4.19, 17.04], [-7.33, 1.41, 18.17], [-4.89, 5.64, 18.17], [-6.53, 5.6, 19.34], [-1.61, 8.44, 19.3], [0.78, 7.08, 19.35], [0.79, 1.39, 19.32], [0.85, 4.27, 19.36], [-6.52, 2.84, 19.34], [2.43, 7.03, 20.5], [-4.86, 2.83, 20.47], [-8.14, 0.06, 21.63], [1.6, 5.7, 21.77], [-5.67, 6.95, 21.64], [-5.63, 4.25, 21.64], [-5.67, 1.34, 21.53], [-8.1, 2.83, 21.58], [4.85, 8.42, 22.74], [-7.29, 4.21, 22.79], [0.6, 7.19, 24.19], [-6.45, 5.42, 24.21], [3.16, 8.26, 23.76], [-6.33, 2.73, 23.7], [0.68, 1.54, 23.89], [-7.04, 1.54, 25.28], [0.37, 3.63, 25.45], [-2.15, 0.01, 35.78], [-1.63, 1.2, 33.95], [-2.14, 0.01, 32.16], [-1.64, 1.21, 30.41], [-2.14, 0.01, 28.65], [-1.45, 1.32, 27.08], [-0.6, 3.58, 35.78], [-0.09, 4.77, 33.95], [-0.6, 3.58, 32.16], [-0.08, 4.77, 30.35], [-0.63, 3.53, 28.5], [-0.14, 4.77, 26.6], [-2.4, 2.24, 35.78], [-1.89, 3.43, 33.95], [-2.4, 2.24, 32.16], [-1.9, 3.45, 30.38], [-2.41, 2.27, 28.67], [-2.12, 3.35, 26.61], [-4.2, 0.9, 35.78], [-3.69, 2.09, 33.95], [-4.2, 0.9, 32.16], [-3.71, 2.1, 30.38], [-4.2, 0.91, 28.58], [-3.71, 2.07, 26.73], [0.94, 7.14, 35.78], [1.45, 8.33, 33.95], [0.94, 7.14, 32.16], [1.45, 8.32, 30.38], [0.94, 7.13, 28.51], [1.48, 8.35, 26.73], [-0.86, 5.81, 35.78], [-0.35, 6.99, 33.95], [-0.86, 5.81, 32.16], [-0.34, 6.98, 30.37], [-0.86, 5.78, 28.55], [-0.36, 6.97, 26.65], [-2.66, 4.47, 35.78], [-2.15, 5.66, 33.95], [-2.66, 4.47, 32.16], [-2.15, 5.66, 30.34], [-2.68, 4.48, 28.52], [-2.03, 5.69, 25.72], [-4.46, 3.13, 35.78], [-3.95, 4.32, 33.95], [-4.46, 3.13, 32.16], [-3.95, 4.33, 30.34], [-4.46, 3.16, 28.5], [-3.99, 4.23, 25.6], [-6.26, 1.8, 35.78], [-5.75, 2.98, 33.95], [-6.26, 1.8, 32.16], [-5.74, 3.0, 30.4], [-6.22, 1.82, 28.73], [-5.81, 2.99, 26.59], [-8.06, 0.46, 35.78], [-7.55, 1.65, 33.95], [-8.06, 0.46, 32.16], [-7.55, 1.65, 30.43], [-8.05, 0.43, 28.7], [-7.56, 1.69, 27.2], [-1.12, 8.03, 35.78], [-5.49, 0.76, 33.95], [-1.12, 8.03, 32.16], [-5.49, 0.74, 30.4], [-1.13, 8.03, 28.55], [-5.51, 0.78, 26.74], [-2.92, 6.7, 35.78], [-2.4, 7.89, 33.95], [-2.92, 6.7, 32.16], [-2.39, 7.86, 30.39], [-2.91, 6.7, 28.49], [-2.35, 7.98, 26.57], [-4.72, 5.36, 35.78], [-4.21, 6.55, 33.95], [-4.72, 5.36, 32.16], [-4.2, 6.55, 30.34], [-4.73, 5.38, 28.47], [-4.2, 6.8, 25.59], [-6.52, 4.02, 35.78], [-6.01, 5.21, 33.95], [-6.52, 4.02, 32.16], [-5.99, 5.22, 30.34], [-6.53, 4.03, 28.54], [-6.21, 5.33, 25.7], [1.46, 2.69, 35.78], [1.97, 3.88, 33.95], [1.46, 2.69, 32.16], [1.99, 3.9, 30.38], [1.45, 2.73, 28.72], [1.9, 3.73, 26.47], [-0.34, 1.35, 35.78], [0.17, 2.54, 33.95], [-0.34, 1.35, 32.16], [0.16, 2.56, 30.39], [-0.25, 1.35, 28.69], [-0.31, 2.37, 24.75], [-4.98, 7.59, 35.78], [-9.35, 0.31, 33.95], [-4.97, 7.59, 32.16], [-9.35, 0.29, 30.41], [-4.97, 7.62, 28.5], [-9.2, 0.42, 26.62], [3.0, 6.25, 35.78], [3.51, 7.44, 33.95], [3.0, 6.25, 32.16], [3.51, 7.44, 30.37], [3.02, 6.28, 28.52], [3.53, 7.6, 26.54], [1.2, 4.92, 35.78], [1.71, 6.1, 33.95], [1.2, 4.91, 32.16], [1.71, 6.1, 30.35], [1.19, 4.88, 28.47], [1.69, 6.1, 26.71]], "relaxed_positions_A": [[-3.9, 0.24, 7.42], [0.12, 2.09, 7.68], [-0.72, 3.9, 7.87], [-1.53, 0.98, 7.79], [-3.05, 3.01, 7.55], [-3.1, 5.57, 7.87], [-1.0, 6.98, 8.05], [-2.37, 4.22, 8.97], [4.64, 8.42, 8.98], [-1.68, 8.32, 10.34], [-1.6, 2.74, 10.17], [-4.15, 1.34, 10.28], [-4.05, 4.27, 10.1], [-4.11, 7.12, 10.12], [-1.68, 5.6, 10.25], [-2.46, 1.39, 11.37], [0.01, 5.65, 11.32], [-3.23, 2.87, 12.5], [-3.31, 0.0, 12.5], [-0.79, 1.37, 12.5], [-0.79, 7.1, 12.5], [-0.87, 4.23, 12.5], [-3.23, 5.6, 12.5], [0.0, 2.82, 13.64], [-2.44, 7.06, 13.64], [-4.1, 7.01, 14.77], [-4.02, 1.41, 14.77], [-1.65, 0.04, 14.77], [-1.65, 2.78, 14.77], [-1.58, 5.64, 14.77], [-4.1, 4.28, 14.77], [0.0, 0.0, 15.9], [-2.44, 4.23, 15.9], [-0.79, 1.45, 17.04], [-0.87, 7.06, 17.04], [-3.23, 8.42, 17.04], [-3.23, 5.69, 17.04], [-3.31, 2.82, 17.04], [-0.79, 4.19, 17.04], [-2.44, 1.41, 18.17], [0.0, 5.64, 18.17], [-1.65, 5.6, 19.32], [3.29, 8.38, 19.22], [-4.06, 7.11, 19.29], [-4.19, 1.43, 19.12], [-4.01, 4.25, 19.36], [-1.57, 2.89, 19.24], [-2.44, 7.05, 20.45], [0.01, 2.92, 20.48], [1.44, 8.63, 21.33], [-3.28, 5.67, 21.65], [-0.82, 6.96, 21.66], [-0.85, 4.33, 21.63], [-0.98, 1.41, 21.36], [-3.13, 2.81, 21.5], [-0.08, 8.53, 22.65], [-2.49, 4.23, 22.77], [-4.16, 7.21, 23.81], [-1.69, 5.64, 24.03], [-6.49, -0.27, 24.0], [-1.93, 2.71, 24.0], [-4.46, 1.8, 23.58], [-1.23, 0.26, 26.41], [-4.1, 4.22, 24.01], [-8.79, 0.24, 7.42], [-4.76, 2.09, 7.68], [-5.61, 3.9, 7.87], [-6.42, 0.98, 7.79], [-7.94, 3.01, 7.55], [1.79, 5.57, 7.87], [3.89, 6.98, 8.05], [-7.26, 4.22, 8.97], [-0.25, 8.42, 8.98], [3.21, 8.32, 10.34], [-6.49, 2.74, 10.17], [0.73, 1.34, 10.28], [0.84, 4.27, 10.1], [0.78, 7.12, 10.12], [3.21, 5.6, 10.25], [-7.35, 1.39, 11.37], [-4.88, 5.65, 11.32], [1.65, 2.87, 12.5], [-8.2, 0.0, 12.5], [-5.68, 1.37, 12.5], [4.1, 7.1, 12.5], [-5.75, 4.23, 12.5], [1.65, 5.6, 12.5], [-4.89, 2.82, 13.64], [2.44, 7.06, 13.64], [0.79, 7.01, 14.77], [-8.91, 1.41, 14.77], [-6.54, 0.04, 14.77], [-6.54, 2.78, 14.77], [-6.47, 5.64, 14.77], [0.79, 4.28, 14.77], [-4.89, 0.0, 15.9], [2.44, 4.23, 15.9], [-5.68, 1.45, 17.04], [4.02, 7.06, 17.04], [1.65, 8.42, 17.04], [1.65, 5.69, 17.04], [1.58, 2.82, 17.04], [-5.68, 4.19, 17.04], [-7.33, 1.41, 18.17], [-4.89, 5.64, 18.17], [-6.51, 5.58, 19.4], [-1.59, 8.42, 19.26], [0.72, 7.12, 19.32], [0.81, 1.45, 19.36], [0.91, 4.34, 19.41], [-6.55, 2.84, 19.35], [2.37, 7.07, 20.42], [-4.85, 2.77, 20.42], [-8.11, 0.04, 21.62], [1.38, 5.86, 21.72], [-5.66, 6.97, 21.44], [-5.44, 3.86, 22.0], [-5.87, 1.33, 21.4], [-8.26, 3.05, 21.86], [4.76, 8.51, 22.49], [-7.63, 4.58, 23.09], [0.93, 7.41, 24.01], [-6.68, 6.18, 23.98], [2.93, 8.61, 23.34], [-6.52, 3.18, 24.12], [0.29, 1.62, 23.71], [-7.0, 2.09, 26.96], [-0.2, 3.84, 25.45], [-2.26, -0.26, 35.91], [-1.75, 0.93, 34.07], [-2.26, -0.26, 32.29], [-1.75, 0.93, 30.49], [-2.27, -0.24, 28.61], [0.84, 1.07, 26.71], [-0.72, 3.3, 35.91], [-0.21, 4.49, 34.07], [-0.72, 3.3, 32.29], [-0.2, 4.51, 30.5], [-0.7, 3.37, 28.76], [-0.34, 4.61, 26.85], [-2.52, 1.97, 35.91], [-2.01, 3.15, 34.07], [-2.52, 1.96, 32.29], [-2.01, 3.22, 30.49], [-2.49, 2.09, 28.79], [-1.2, 2.36, 27.06], [-4.32, 0.63, 35.91], [-3.81, 1.82, 34.07], [-4.32, 0.63, 32.29], [-3.8, 1.83, 30.5], [-4.21, 0.63, 28.72], [-3.2, 1.42, 26.93], [0.83, 6.87, 35.91], [1.34, 8.05, 34.07], [0.83, 6.87, 32.29], [1.36, 8.04, 30.49], [0.83, 6.88, 28.68], [1.44, 7.89, 26.77], [-0.98, 5.53, 35.91], [-0.46, 6.72, 34.07], [-0.98, 5.53, 32.29], [-0.45, 6.71, 30.49], [-0.96, 5.58, 28.65], [-0.4, 6.85, 26.82], [-2.78, 4.19, 35.91], [-2.26, 5.38, 34.07], [-2.78, 4.19, 32.29], [-2.27, 5.41, 30.46], [-2.73, 4.23, 28.4], [-1.62, 6.91, 24.84], [-4.58, 2.86, 35.91], [-4.06, 4.04, 34.07], [-4.58, 2.86, 32.29], [-4.05, 4.06, 30.32], [-4.55, 2.8, 28.37], [-5.14, 3.21, 23.47], [-6.38, 1.52, 35.91], [-5.86, 2.71, 34.07], [-6.38, 1.52, 32.29], [-5.83, 2.68, 30.52], [-6.27, 1.43, 28.84], [-7.01, 4.37, 26.89], [-8.18, 0.18, 35.91], [-7.67, 1.37, 34.07], [-8.18, 0.18, 32.29], [-7.65, 1.37, 30.53], [-8.18, 0.2, 28.64], [-7.17, -0.36, 26.69], [-1.23, 7.76, 35.91], [-5.61, 0.48, 34.07], [-1.23, 7.76, 32.29], [-5.56, 0.44, 30.53], [-1.22, 7.72, 28.66], [-5.3, 0.61, 26.9], [-3.03, 6.42, 35.91], [-2.52, 7.61, 34.07], [-3.03, 6.42, 32.29], [-2.5, 7.63, 30.48], [-3.15, 6.48, 28.73], [-2.25, 6.03, 26.91], [-4.83, 5.08, 35.91], [-4.32, 6.27, 34.07], [-4.83, 5.08, 32.29], [-4.35, 6.28, 30.49], [-4.89, 5.16, 28.35], [-4.61, 7.79, 25.11], [-6.64, 3.75, 35.91], [-6.12, 4.94, 34.07], [-6.63, 3.75, 32.29], [-6.13, 4.91, 30.46], [-6.6, 3.59, 28.75], [-7.31, 7.54, 24.45], [1.34, 2.41, 35.91], [1.85, 3.6, 34.07], [1.34, 2.41, 32.29], [1.86, 3.57, 30.49], [1.29, 2.38, 28.63], [1.07, 4.59, 24.95], [-0.46, 1.07, 35.91], [0.05, 2.26, 34.07], [-0.46, 1.07, 32.29], [0.05, 2.26, 30.48], [-0.47, 1.1, 28.64], [-1.02, 1.65, 24.6], [-5.09, 7.31, 35.91], [-9.47, 0.03, 34.07], [-5.09, 7.31, 32.29], [-9.47, 0.04, 30.47], [-5.22, 7.32, 28.73], [-9.05, -1.25, 27.03], [2.88, 5.98, 35.91], [3.4, 7.16, 34.07], [2.88, 5.98, 32.29], [3.36, 7.14, 30.47], [2.79, 5.86, 28.68], [3.43, 6.58, 26.8], [1.08, 4.64, 35.91], [1.6, 5.83, 34.07], [1.08, 4.64, 32.29], [1.59, 5.8, 30.51], [1.1, 4.57, 28.63], [1.42, 5.86, 26.89]], "largest_force_eV_per_A": 0.076}, "notes_on_the_results": {"warnings": ["The slab of IrF₃ carries a field, by which its levels are put 0.68 eV lower at the interface than in its middle. The values are less sure for that.", "Alone, the slab of IrF₃ has states deep in its gap, as a face that isn't fully reconstructed does. Its bare levels, the dipole and the work may therefore be far from a real surface's, and so may the line-up where the crystals hardly bond.", "The joined cell has rearranged, moving an atom of F in IrF₃ by 2.6 Å and an atom of Be in Be by 3.8 Å, and another search could end elsewhere.", "The crystals have begun to react or mix, and the values include that. These atoms have lost at least half of their shortest bonds to their own crystal, and are bonded to the other: 7 F of IrF₃ (from Ir to Be), 2 Ir of IrF₃ (from F to Be) and 5 Be of Be (from Be to F).", "Alone, the slab of IrF₃ has rearranged, moving an atom of F by 2.1 Å. Its bare levels are that slab's, and the work is measured against it."]}, "run_times": ["structure search with the learned potential PET-MAD and D3 (242 atoms): 1,661 s on 16 vCPUs (AMD EPYC).", "r²SCAN+rVV10 potentials and edges of a bulk crystal in our DFT code (8 atoms): 5 s on 16 vCPUs (AMD EPYC).", "HSE06 band edges of a bulk crystal in our DFT code (8 atoms): 9 s on 16 vCPUs (AMD EPYC).", "r²SCAN+rVV10 relaxation of a slab in our DFT code, 8 runs (114 to 242 atoms): 52 to 1,638 s each on 16 vCPUs (AMD EPYC, Intel Xeon).", "r²SCAN+rVV10 single point of a slab in our DFT code, 5 runs (114 to 242 atoms): 103 to 557 s each on 16 vCPUs (AMD EPYC, Intel Xeon)."]}